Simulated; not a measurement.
{"subject": "Diffusion of N along the coincidence interface of Ru(0001) with O-terminated α-quartz SiO2(0001)", "series": ["Solutes and the host's own atoms diffusing along the coincidence interface of Ru(0001) with O-terminated α-quartz SiO2(0001), in which the moving element changes", "Diffusion of N along interfaces of Ru (hcp), in which the liner or cap changes"], "method": "Plane-wave PAW r²SCAN, at a cutoff of 540 eV, with no spin–orbit coupling, zero-point energy, tunnelling or entropy. The periodic cell has 159 sites and one defect, 9.8 Å from its images. Its size is fixed, as are the atoms at its second interface, 14.3 Å away through the Ru and 11.1 Å on the other side. The perfect crystal's cell has 96 sites, and meshes that are about as dense. A learned potential proposed the defect's forms and the hops between them, some of several atoms at once, from 4.5 Å into the Ru, where heights are negative, to 1.0 Å beyond the interface. The guest wasn't tried on the sites of the SiO2 or inside that, where it may lie lower. An optimiser of ours then relaxed on r²SCAN's forces the forms that might be lowest, and the forms and saddles of the lowest routes, aiming at 0.03 eV/Å, on 6 k-points and with a Gaussian smearing of 0.25 eV. Those runs had no spin. Hops in which atoms pass from site to site in a ring round the cell were left out. Each relaxed hop was traced from end to end, in steps that move no atom by more than about 1 Å, so a short one may have no points but its ends and its top. No frequencies were calculated. Each energy is a single point on 31 k-points, with a search for lower electronic states, extrapolated from a smearing of 0.15 eV. There the program solves a few k-points and interpolates to the rest, and the search's trials take a coarser mesh. The other methods are such single points on r²SCAN's deciding structures, on 31 k-points, scaled to their own volume of Ru: PBEsol (510 eV, lengths × 0.9954) and RPBE (510 eV, lengths × 1.0116). Lengths, charges and moments are r²SCAN's. A route is a chain of hops that carries N on without end, at least partly along the named direction, and its migration barrier is its highest point over that defect's lowest form. Each activation energy counts from the lowest state in its own cell, so where the interface binds the mover it can have a higher one than the crystal and still carry more. An activation energy adds the cost of forming that defect from the lowest state of N in the same cell, with the host's atoms taken from or given to the perfect crystal. N was made to travel only as an interstitial.", "known_errors": "In random cases without a gap, a second search, twice as hard and on another potential, changed the easiest direction's value by 0.03 eV on average (2% of the mean value), and by over 0.1 eV in 4 of 32, and the other direction's by 0.02 eV on average (1% of the mean value), and by over 0.1 eV in 3 of 32. In tests, mostly of metals' grain boundaries, a new search in a cell of about twice the area changed the easiest direction's value by 0.15 eV on average (8% of the mean value), and by over 0.1 eV in 7 of 12, and the other direction's by 0.13 eV on average (6% of the mean value), and by over 0.1 eV in 3 of 11. One ordered boundary or interface at 0 K isn't a real one, which is more disordered and has many routes.", "lab_check": "This sort missed its lab check, of activation energies along wires' interfaces. Differences between liners or caps were off by 0.39 eV, or 128% of their measured size. Real liners and caps are often amorphous, and ours are crystals.", "clean_interface": {"method": "r²SCAN", "surface_cells_of_wire_and_partner": [13, 4], "angle_between_their_shortest_lattice_vectors_deg": 13.9, "wire_strain_percent": 0, "partner_principal_strains_percent": [-0.9, -0.9], "wire_thickness_A": 14.3, "partner_thickness_A": 11.2, "wire_atoms_in_a_full_layer": 13, "wire_atoms_added_at_the_interface": 0, "wires_outer_layers": [{"atoms": 13, "spacing_from_the_partners_first_layer_A": 1.63}], "pairs_across_the_interface": {"Ru-O": {"shortest_A": 1.97, "within_2.54_A": {"pairs_per_nm2": 19.4, "mean_A": 2.16}}, "Ru-Si": {"shortest_A": 2.73, "within_3.08_A": {"pairs_per_nm2": 4.9, "mean_A": 2.97}}}, "work_of_parting_one_layer_within_the_wire_J_m2": 5.56, "found_by": "learned potentials' searches over translations and the number of the wire's atoms, with the lowest forms relaxed in r²SCAN. The orientation and termination were chosen, and the interface was kept sharp."}, "in_the_perfect_crystal": [{"defect": "N on a site", "searched": {"PET-MAD": {"starts": 7, "forms": 3}, "r²SCAN": {"forms": 1}}, "forms": [{"form": "A", "N": {"neighbours_A": {"Ru": [1.98, 1.98, 1.98, 1.98, 2.05]}, "next_atom_beyond_those_A": 3.24, "Voronoi_volume_A3": 11.2, "from_the_nearest_Ru_site_A": 1.76, "Bader_charge_e": -1.04}, "over_the_lowest_form_eV": {"r²SCAN": 0.0}}], "lowest_form_over_the_lowest_state_of_N_here_eV": {"r²SCAN": 1.59, "PBEsol": 1.79, "RPBE": 1.47}}, {"defect": "N as an interstitial", "searched": {"PET-MAD": {"starts": 23, "forms": 2, "paths": 15}, "r²SCAN": {"forms": 2, "paths": 2, "further_tops_looked_at": 1}}, "forms": [{"form": "A", "N": {"neighbours_A": {"Ru": [2.01, 2.01, 2.01, 2.01, 2.01, 2.01]}, "next_atom_beyond_those_A": 3.35, "Voronoi_volume_A3": 8.1, "Bader_charge_e": -1.13}, "over_the_lowest_form_eV": {"r²SCAN": 0.0}}], "lowest_form_over_the_lowest_state_of_N_here_eV": {"r²SCAN": 0.0, "PBEsol": 0.0, "RPBE": 0.0}, "main_hops": [{"hop": 1, "between_forms": ["A", "A"], "atoms_that_move_A": [["N", 2.13]], "N_at_the_top": {"neighbours_A": {"Ru": [1.81, 1.82, 1.82]}, "next_atom_beyond_those_A": 2.66, "Voronoi_volume_A3": 9.3, "Bader_charge_e": -0.94}, "top_over_its_two_ends_eV": {"r²SCAN": [1.01, 1.01]}, "top_over_the_lowest_form_eV": {"r²SCAN": 1.01}}], "lowest_route_in_any_direction": {"hops_in_a_repeat": 2, "repeat_A": 4.26, "highest_hop": 1, "migration_barrier_eV": {"r²SCAN": 1.01, "PBEsol": 1.06, "RPBE": 0.88}}}], "at_the_interface": [{"defect": "N on a site", "searched": {"PET-MAD": {"starts": 42, "forms": 30}, "r²SCAN": {"forms": 3}}, "forms": [{"form": "A", "N": {"height_A": -1.55, "neighbours_A": {"Ru": [1.93, 1.96, 2.01, 2.05, 2.07]}, "next_atom_beyond_those_A": 2.88, "Voronoi_volume_A3": 10.6, "from_the_nearest_Ru_site_A": 1.8, "Bader_charge_e": -1.02}, "host_atoms_well_off_their_sites": 1, "over_the_lowest_form_eV": {"r²SCAN": 0.0}}], "lowest_form_over_the_lowest_state_of_N_here_eV": {"r²SCAN": 0.92, "PBEsol": 0.99, "RPBE": 0.9}}, {"defect": "N as an interstitial", "searched": {"PET-MAD": {"starts": 224, "forms": 172, "paths": 427}, "r²SCAN": {"forms": 14, "paths": 15, "further_tops_looked_at": 25}}, "forms": [{"form": "A", "N": {"height_A": 0.18, "neighbours_A": {"Ru": [1.89, 1.9, 1.92]}, "next_atom_beyond_those_A": 2.58, "Voronoi_volume_A3": 13.2, "Bader_charge_e": -0.83}, "atoms_between_sites": ["N", "O", "O"], "host_atoms_well_off_their_sites": 2, "over_the_lowest_form_eV": {"r²SCAN": 0.0}}, {"form": "B", "N": {"height_A": -1.36, "neighbours_A": {"Ru": [1.89, 1.99, 2.01, 2.07, 2.09]}, "next_atom_beyond_those_A": 2.52, "Voronoi_volume_A3": 9.3, "Bader_charge_e": -1.04}, "atoms_between_sites": ["N", "O", "O"], "host_atoms_well_off_their_sites": 2, "over_the_lowest_form_eV": {"r²SCAN": 1.19}}, {"form": "C", "N": {"height_A": -1.12, "neighbours_A": {"Ru": [1.87, 1.88, 1.92, 1.96]}, "next_atom_beyond_those_A": 2.52, "Voronoi_volume_A3": 9.7, "Bader_charge_e": -0.98}, "over_the_lowest_form_eV": {"r²SCAN": 1.33}}, {"form": "D", "N": {"height_A": -0.9, "neighbours_A": {"Ru": [1.85, 1.9, 1.93, 2.0]}, "next_atom_beyond_those_A": 2.62, "Voronoi_volume_A3": 10.1, "Bader_charge_e": -0.95}, "atoms_between_sites": ["N", "O", "O", "O", "O", "Ru"], "host_atoms_well_off_their_sites": 4, "over_the_lowest_form_eV": {"r²SCAN": 1.45}}, {"form": "E", "N": {"height_A": -1.02, "neighbours_A": {"Ru": [1.9, 1.91, 1.95, 1.99]}, "next_atom_beyond_those_A": 2.63, "Voronoi_volume_A3": 10.0, "Bader_charge_e": -0.96}, "atoms_between_sites": ["N", "O", "O", "O", "O", "Ru"], "host_atoms_well_off_their_sites": 5, "over_the_lowest_form_eV": {"r²SCAN": 1.46}}, {"form": "F", "N": {"height_A": -1.33, "neighbours_A": {"Ru": [1.89, 2.0, 2.0, 2.06, 2.12]}, "next_atom_beyond_those_A": 2.54, "Voronoi_volume_A3": 8.9, "Bader_charge_e": -1.05}, "atoms_between_sites": ["N", "O", "O", "Ru"], "host_atoms_well_off_their_sites": 3, "over_the_lowest_form_eV": {"r²SCAN": 1.54}}], "lowest_form_over_the_lowest_state_of_N_here_eV": {"r²SCAN": 0.0, "PBEsol": 0.0, "RPBE": 0.0}, "main_hops": [{"hop": 1, "between_forms": ["F", "E"], "atoms_that_move_A": [["N", 1.05]], "N_at_the_top": {"height_A": -1.08, "neighbours_A": {"Ru": [1.89, 1.93, 1.96]}, "next_atom_beyond_those_A": 2.28, "Voronoi_volume_A3": 9.8, "Bader_charge_e": -0.99}, "top_over_its_two_ends_eV": {"r²SCAN": [0.31, 0.39]}, "top_over_the_lowest_form_eV": {"r²SCAN": 1.85}}, {"hop": 2, "between_forms": ["B", "D"], "atoms_that_move_A": [["N", 1.4], ["O", 0.93]], "N_at_the_top": {"height_A": -1.13, "neighbours_A": {"Ru": [1.81, 1.91, 1.94, 2.22]}, "next_atom_beyond_those_A": 2.57, "Voronoi_volume_A3": 10.0, "Bader_charge_e": -0.95}, "top_over_its_two_ends_eV": {"r²SCAN": [0.72, 0.47]}, "top_over_the_lowest_form_eV": {"r²SCAN": 1.92}}, {"hop": 3, "between_forms": ["A", "B"], "atoms_that_move_A": [["N", 2.51]], "N_at_the_top": {"height_A": -1.24, "neighbours_A": {"Ru": [1.8, 1.85, 1.93]}, "next_atom_beyond_those_A": 2.43, "Voronoi_volume_A3": 9.8, "Bader_charge_e": -1.02}, "top_over_its_two_ends_eV": {"r²SCAN": [2.05, 0.86]}, "top_over_the_lowest_form_eV": {"r²SCAN": 2.05}}, {"hop": 4, "between_forms": ["C", "F"], "atoms_that_move_A": [["N", 1.57]], "N_at_the_top": {"height_A": -1.24, "neighbours_A": {"Ru": [1.82, 1.91, 1.93]}, "next_atom_beyond_those_A": 2.31, "Voronoi_volume_A3": 9.3, "Bader_charge_e": -0.98}, "top_over_its_two_ends_eV": {"r²SCAN": [0.76, 0.55]}, "top_over_the_lowest_form_eV": {"r²SCAN": 2.09}}], "lowest_route_along_[2-1-10]": {"hops_in_a_repeat": 9, "repeat_A": {"[2-1-10]": 6.76, "[01-10]": 7.03}, "highest_hop": 4, "migration_barrier_eV": {"r²SCAN": 2.09, "PBEsol": 2.2, "RPBE": 2.04}}, "lowest_route_along_[01-10]": {"hops_in_a_repeat": 9, "repeat_A": {"[2-1-10]": 6.76, "[01-10]": 7.03}, "highest_hop": 4, "migration_barrier_eV": {"r²SCAN": 2.09, "PBEsol": 2.2, "RPBE": 2.04}}}], "result": {"in the perfect crystal": {"carried_in_r²SCAN_by": "N as an interstitial", "activation_energy_eV": {"r²SCAN": 1.01, "PBEsol": 1.06, "RPBE": 0.88}}, "along [2-1-10]": {"carried_in_r²SCAN_by": "N as an interstitial", "activation_energy_eV": {"r²SCAN": 2.09, "PBEsol": 2.2, "RPBE": 2.04}}, "along [01-10]": {"carried_in_r²SCAN_by": "N as an interstitial", "activation_energy_eV": {"r²SCAN": 2.09, "PBEsol": 2.2, "RPBE": 2.04}}, "segregation_energy_eV_negative_if_bound": {"r²SCAN": -1.93, "PBEsol": -1.95, "RPBE": -1.83}, "easiest_top_over_the_lowest_state_in_the_perfect_crystal_eV": {"r²SCAN": 0.15, "PBEsol": 0.25, "RPBE": 0.21}, "easiest_direction_less_the_perfect_crystal_eV": {"r²SCAN": 1.08, "PBEsol": 1.14, "RPBE": 1.17}, "agreement": "The methods agree on the sign. In r²SCAN, PBEsol and RPBE the activation energy is higher along the interface. They span 0.09 eV, or 8% of the largest.", "with_the_segregation_energy_counted": {"about": "That difference plus the segregation energy is the change in the activation energy of the flux of N, while it's dilute and in equilibrium with the perfect crystal. A strongly bound one soon fills its sites, and then gains less.", "easiest_direction_less_the_perfect_crystal_eV": {"r²SCAN": -0.85, "PBEsol": -0.82, "RPBE": -0.66}, "agreement": "The methods agree on the sign. In r²SCAN, PBEsol and RPBE that flux has a lower activation energy along the interface. They span 0.19 eV, or 22% of the largest."}, "log10_rates": {"about": "The common logarithm of (kT/h) exp(−E/kT), per second, with that activation energy as E. The prefactor is assumed, and entropies and correlation are left out, so it may be off by a few powers of ten.", "at_100_C": {"easiest direction": {"r²SCAN": -15.3, "PBEsol": -16.8, "RPBE": -14.7, "spread": 2.1}, "perfect crystal": {"r²SCAN": -0.8, "PBEsol": -1.4, "RPBE": 1.0, "spread": 2.4}}, "at_400_C": {"easiest direction": {"r²SCAN": -2.5, "PBEsol": -3.3, "RPBE": -2.1, "spread": 1.2}, "perfect crystal": {"r²SCAN": 5.6, "PBEsol": 5.2, "RPBE": 6.6, "spread": 1.4}}}}, "structures": {"of": "N as an interstitial, at the interface, relaxed in r²SCAN", "cell_A": [[9.4652, 2.342, 0.0], [-6.7608, 7.0261, 0.0], [0.3336, -0.0335, 25.4261]], "interface_at_z_A": 12.71, "symbols": "Ru Ru Ru Ru Ru Ru Ru Ru Ru Ru Ru Ru Ru Si Si Si Si O O O O O O O O Ru Ru Ru Ru Ru Ru Ru Ru Ru Ru Ru Ru Ru Ru Ru Ru Ru Ru Ru Ru Ru Ru Ru Ru Ru Ru Ru Ru Ru Ru Ru Ru Ru Ru Ru Ru Ru Ru Ru Ru Ru Ru Ru Ru Ru Ru Ru Ru Ru Ru Ru Ru Ru Ru Ru Ru Ru Ru Ru Ru Ru Ru Ru Ru Ru Ru Ru Ru Ru Ru Ru Ru Ru Ru Ru Ru Ru Ru O O O O O O O O Si Si Si Si O O O O O O O O Si Si Si Si O O O O O O O O Si Si Si Si O O O O O O O O Si Si Si Si O O O O O O O O N", "lowest_form_A": [[-5.98, 7.07, 24.67], [-0.62, 2.4, 24.72], [-1.95, 4.68, 24.68], [-3.4, 7.06, 24.59], [2.08, 2.41, 24.73], [0.69, 4.68, 24.7], [-0.6, 7.06, 24.65], [4.86, 2.37, 24.68], [3.46, 4.68, 24.66], [2.1, 7.04, 24.68], [7.45, 2.32, 24.74], [6.18, 4.69, 24.66], [4.69, 7.06, 24.67], [6.59, 3.06, 21.91], [3.56, 6.03, 21.89], [2.09, 1.33, 21.9], [-1.09, 5.08, 21.99], [6.25, 1.89, 23.03], [3.45, 4.64, 22.68], [-4.71, 7.05, 22.89], [-0.81, 3.86, 23.06], [-1.66, 6.23, 23.01], [1.81, 2.61, 22.83], [3.22, 7.2, 22.99], [6.55, 4.45, 22.73], [8.52, 3.18, 1.3], [-2.32, 3.19, 1.3], [-3.66, 5.55, 1.26], [1.77, 0.84, 1.29], [0.41, 3.19, 1.32], [-0.96, 5.55, 1.28], [-2.3, 7.87, 1.28], [3.12, 3.19, 1.3], [1.75, 5.53, 1.28], [0.4, 7.87, 1.33], [5.81, 3.21, 1.31], [4.47, 5.53, 1.28], [3.09, 7.88, 1.31], [-6.35, 7.12, 3.44], [-0.95, 2.42, 3.44], [-2.31, 4.77, 3.42], [-3.64, 7.11, 3.42], [1.77, 2.42, 3.43], [0.42, 4.77, 3.42], [-0.95, 7.11, 3.43], [4.46, 2.42, 3.44], [3.12, 4.77, 3.43], [1.76, 7.1, 3.43], [7.18, 2.43, 3.45], [5.81, 4.78, 3.44], [4.47, 7.11, 3.42], [8.54, 3.22, 5.57], [-2.29, 3.22, 5.57], [-3.64, 5.57, 5.57], [1.78, 0.88, 5.57], [0.42, 3.22, 5.56], [-0.94, 5.56, 5.56], [-2.29, 7.9, 5.57], [3.12, 3.22, 5.57], [1.77, 5.56, 5.57], [0.41, 7.9, 5.57], [5.82, 3.22, 5.58], [4.47, 5.57, 5.57], [3.12, 7.91, 5.57], [0.44, 0.12, 7.71], [-0.93, 2.46, 7.68], [-2.28, 4.8, 7.72], [-3.62, 7.13, 7.71], [1.78, 2.45, 7.7], [0.41, 4.8, 7.7], [-0.94, 7.14, 7.69], [4.48, 2.46, 7.7], [3.13, 4.8, 7.69], [1.77, 7.14, 7.7], [7.19, 2.45, 7.69], [5.83, 4.8, 7.7], [4.48, 7.13, 7.71], [8.54, 3.26, 9.81], [-2.28, 3.24, 9.84], [-3.64, 5.58, 9.85], [1.82, 0.89, 9.85], [0.44, 3.22, 9.81], [-0.94, 5.6, 9.88], [-2.25, 7.93, 9.87], [3.14, 3.26, 9.83], [1.78, 5.59, 9.82], [0.4, 7.91, 9.83], [5.84, 3.23, 9.8], [4.47, 5.57, 9.87], [3.13, 7.92, 9.82], [-6.37, 7.13, 11.82], [-0.86, 2.48, 11.86], [-2.32, 4.73, 11.9], [-3.54, 7.13, 11.9], [1.85, 2.45, 11.9], [0.47, 4.76, 11.82], [-0.92, 7.05, 12.14], [4.44, 2.5, 11.9], [3.01, 4.84, 11.9], [1.72, 7.16, 11.85], [7.28, 2.46, 11.89], [5.84, 4.91, 11.94], [4.44, 7.2, 11.9], [-2.27, 7.24, 13.72], [1.58, 4.64, 13.6], [8.83, 2.21, 13.53], [-3.04, 3.7, 13.61], [0.5, 7.0, 13.65], [3.25, 2.47, 13.65], [-4.95, 5.42, 13.84], [-0.82, 2.46, 13.79], [0.93, 5.74, 14.63], [4.13, 1.53, 14.67], [-3.97, 4.47, 14.71], [-0.54, 1.1, 14.6], [5.38, 2.36, 15.26], [2.04, 6.31, 15.64], [0.91, 1.3, 15.26], [-2.94, 5.2, 15.71], [-0.3, 5.08, 15.44], [3.35, 1.08, 16.0], [4.63, 5.77, 15.61], [7.91, 3.02, 15.76], [6.52, 2.52, 16.38], [3.29, 5.77, 16.52], [1.83, 1.07, 16.54], [-1.54, 4.88, 16.45], [-0.06, 8.1, 17.07], [2.97, 4.26, 16.98], [-5.23, 6.65, 17.16], [-1.57, 3.37, 17.04], [-1.38, 5.9, 17.7], [1.59, 2.19, 17.68], [3.42, 6.67, 17.86], [6.23, 3.64, 17.52], [-0.74, 7.26, 18.26], [2.27, 3.54, 18.25], [-5.6, 5.77, 18.44], [-2.28, 2.44, 18.18], [4.85, 1.08, 18.96], [1.19, 4.5, 18.97], [2.64, 8.79, 19.25], [6.19, 5.65, 19.08], [0.41, 6.95, 19.35], [3.38, 3.21, 19.36], [-4.3, 5.67, 19.4], [-1.11, 1.82, 19.11], [1.17, 5.72, 20.04], [4.34, 2.15, 20.06], [-3.53, 4.47, 20.16], [-0.4, 0.75, 20.09], [5.57, 2.98, 20.68], [2.63, 6.13, 20.56], [0.98, 1.32, 20.72], [-2.1, 4.91, 20.76], [0.36, 5.37, 21.4], [3.56, 1.36, 21.22], [5.06, 6.32, 21.4], [8.07, 2.75, 21.32], [5.9, 3.27, 12.89]], "top_of_the_easiest_route_A": [[-5.98, 7.07, 24.67], [-0.62, 2.4, 24.72], [-1.95, 4.68, 24.68], [-3.4, 7.06, 24.59], [2.08, 2.41, 24.73], [0.69, 4.68, 24.7], [-0.6, 7.06, 24.65], [4.86, 2.37, 24.68], [3.46, 4.68, 24.66], [2.1, 7.04, 24.68], [7.45, 2.32, 24.74], [6.18, 4.69, 24.66], [4.69, 7.06, 24.67], [6.59, 3.06, 21.91], [3.56, 6.03, 21.89], [2.09, 1.33, 21.9], [-1.09, 5.08, 21.99], [6.25, 1.89, 23.03], [3.45, 4.64, 22.68], [-4.71, 7.05, 22.89], [-0.81, 3.86, 23.06], [-1.66, 6.23, 23.01], [1.81, 2.61, 22.83], [3.22, 7.2, 22.99], [6.55, 4.45, 22.73], [8.52, 3.18, 1.3], [-2.32, 3.19, 1.3], [-3.66, 5.55, 1.26], [1.76, 0.84, 1.29], [0.4, 3.18, 1.32], [-0.96, 5.55, 1.28], [-2.3, 7.87, 1.28], [3.12, 3.19, 1.3], [1.75, 5.53, 1.28], [0.4, 7.87, 1.32], [5.81, 3.21, 1.31], [4.46, 5.53, 1.28], [3.09, 7.88, 1.3], [-6.36, 7.11, 3.44], [-0.95, 2.42, 3.44], [-2.31, 4.77, 3.42], [-3.64, 7.11, 3.42], [1.77, 2.42, 3.42], [0.41, 4.77, 3.42], [-0.95, 7.11, 3.43], [4.46, 2.42, 3.43], [3.11, 4.77, 3.43], [1.76, 7.1, 3.44], [7.17, 2.43, 3.44], [5.8, 4.78, 3.43], [4.46, 7.11, 3.42], [8.52, 3.21, 5.58], [-2.3, 3.22, 5.56], [-3.65, 5.56, 5.57], [1.77, 0.87, 5.57], [0.41, 3.21, 5.56], [-0.95, 5.56, 5.57], [-2.29, 7.9, 5.57], [3.11, 3.22, 5.56], [1.76, 5.56, 5.57], [0.41, 7.9, 5.57], [5.82, 3.22, 5.58], [4.47, 5.57, 5.56], [3.12, 7.9, 5.58], [0.42, 0.11, 7.72], [-0.94, 2.45, 7.7], [-2.3, 4.8, 7.72], [-3.64, 7.13, 7.69], [1.76, 2.45, 7.68], [0.38, 4.78, 7.68], [-0.93, 7.14, 7.72], [4.47, 2.46, 7.69], [3.14, 4.8, 7.68], [1.76, 7.15, 7.71], [7.17, 2.43, 7.7], [5.81, 4.8, 7.7], [4.46, 7.14, 7.72], [8.5, 3.25, 9.82], [-2.3, 3.24, 9.83], [-3.65, 5.59, 9.86], [1.81, 0.92, 9.83], [0.39, 3.2, 9.82], [-0.99, 5.6, 9.86], [-2.27, 7.94, 9.86], [3.12, 3.27, 9.79], [1.74, 5.55, 9.75], [0.42, 7.89, 9.89], [5.82, 3.24, 9.8], [4.46, 5.6, 9.85], [3.09, 7.95, 9.87], [-6.3, 7.28, 11.81], [-0.94, 2.43, 11.89], [-2.34, 4.72, 11.91], [-3.54, 7.18, 11.89], [1.84, 2.5, 11.87], [0.38, 4.69, 11.84], [-1.02, 7.19, 12.09], [4.41, 2.58, 11.83], [3.04, 4.85, 11.88], [1.9, 7.68, 12.52], [7.1, 2.56, 11.87], [5.83, 4.86, 11.9], [4.46, 7.25, 11.91], [-2.35, 7.31, 13.73], [1.48, 4.7, 13.61], [9.39, 2.19, 13.7], [-3.07, 3.54, 13.59], [0.4, 7.1, 13.84], [3.4, 2.66, 13.63], [-4.9, 5.3, 13.86], [-0.97, 2.27, 13.83], [0.91, 5.79, 14.68], [4.22, 1.66, 14.63], [-3.92, 4.36, 14.72], [-0.39, 1.08, 14.72], [5.59, 2.43, 15.07], [2.11, 6.31, 15.62], [0.98, 1.57, 15.4], [-2.88, 5.14, 15.66], [-0.25, 5.11, 15.56], [3.46, 1.31, 16.01], [4.69, 5.7, 15.66], [8.1, 2.81, 15.83], [6.61, 2.48, 16.33], [3.33, 5.79, 16.53], [1.96, 1.2, 16.6], [-1.53, 4.87, 16.5], [-0.18, 8.04, 17.01], [3.0, 4.3, 17.06], [-5.07, 6.74, 17.14], [-1.54, 3.35, 17.06], [-1.48, 5.89, 17.76], [1.69, 2.21, 17.83], [3.48, 6.76, 17.81], [6.3, 3.61, 17.46], [-0.83, 7.27, 18.27], [2.3, 3.61, 18.34], [-5.54, 5.84, 18.4], [-2.27, 2.42, 18.17], [4.78, 1.15, 18.93], [1.18, 4.58, 18.99], [2.68, 8.85, 19.18], [6.16, 5.64, 19.04], [0.34, 7.01, 19.35], [3.39, 3.34, 19.48], [-4.28, 5.69, 19.41], [-1.13, 1.84, 19.15], [1.14, 5.8, 20.05], [4.33, 2.19, 20.08], [-3.53, 4.46, 20.14], [-0.4, 0.76, 20.1], [5.59, 2.97, 20.67], [2.61, 6.19, 20.58], [0.97, 1.32, 20.73], [-2.09, 4.87, 20.76], [0.36, 5.42, 21.41], [3.56, 1.36, 21.23], [5.05, 6.3, 21.37], [8.07, 2.73, 21.32], [-1.4, -3.05, 11.47]]}, "notes_on_the_results": {"doubts": ["For N as an interstitial, at the interface: its lowest form also has O of the clean cell over 0.7 Å from any site, as when the guest pushes an atom aside or takes its place, or the other material flexes."]}, "run_times": ["search for forms and paths on the learned potential PET-MAD, 22 runs (96 to 160 atoms): 2 to 925 s each on 8 vCPUs (AMD EPYC, AMD EPYC 9755, Intel Xeon).", "search for forms and paths on the learned potential PET-MAD, 2 runs (159 to 160 atoms): 30 to 11,068 s each on 16 vCPUs (AMD EPYC, AMD EPYC 9755).", "r²SCAN relaxations of forms, paths and saddles in the DFT code, 48 runs (159 to 160 atoms): 183 to 5,371 s each on 16 vCPUs (AMD EPYC, Intel Xeon).", "force constants on the learned potential PET-MAD, from which DFT's optimiser starts (159 atoms): 70 s on 8 vCPUs (AMD EPYC 9755).", "r²SCAN relaxations of forms, paths and saddles in the DFT code (159 atoms): 20 s on one H100.", "r²SCAN single point, with a search for lower electronic states, in the DFT code, 5 runs (96 to 159 atoms): 33 to 63 s each on one H100.", "PBEsol stresses of the perfect crystal, for its lattice, in the DFT code (2 atoms): 13 s on 16 vCPUs (AMD EPYC).", "PBEsol single point, with a search for lower electronic states, in the DFT code, 4 runs (159 to 160 atoms): 25 to 26 s each on one H100.", "RPBE stresses of the perfect crystal, for its lattice, in the DFT code (2 atoms): 13 s on 16 vCPUs (AMD EPYC).", "RPBE single point, with a search for lower electronic states, in the DFT code, 4 runs (159 to 160 atoms): 27 to 28 s each on one H100.", "r²SCAN single point, with a search for lower electronic states, in the DFT code, 11 runs (96 to 160 atoms): 357 to 1,277 s each on 16 vCPUs (AMD EPYC, Intel Xeon).", "PBEsol single point, with a search for lower electronic states, in the DFT code (159 atoms): 32 s on one H200.", "RPBE single point, with a search for lower electronic states, in the DFT code (159 atoms): 28 s on one H200.", "r²SCAN relaxations of forms, paths and saddles in the DFT code, 5 runs (96 to 97 atoms): 300 to 1,317 s each on 8 vCPUs (AMD EPYC, Intel Xeon).", "PBEsol single point, with a search for lower electronic states, in the DFT code, 4 runs (96 to 97 atoms): 311 to 565 s each on 8 vCPUs (AMD EPYC, Intel Xeon).", "RPBE single point, with a search for lower electronic states, in the DFT code, 4 runs (96 to 97 atoms): 413 to 613 s each on 8 vCPUs (AMD EPYC, AMD EPYC 9755)."]}